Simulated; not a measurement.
{"formula": "PtAu2F8", "space_group": "P2_1/c", "property": "magnetic ground state among collinear orders", "method": {"name": "r²SCAN", "program": "dft", "known_error": "On insulators without a U in our tests, it told rightly whether a magnet has a net moment or is an antiferromagnet in 124 of 135, missed measured ordered moments by 0.4 μB on average, and gave an order to 9 of 22 that really have none. Its competing phases and elements may have used any of our builds. Put on one zero, their energies agreed within 0.13 meV per atom in nine of ten, but about one magnetic run in fifty ended in another state."}, "notes": ["The moments are spins alone, and a site's is that within a sphere whose radius is about 0.4 of its atom's shortest bond.", "A label such as F1 counts that element's sites, in the structure's order.", "The values with spin–orbit coupling rest on a further run, with no atom moved and the spins started along c. All the others leave it out.", "With spin–orbit coupling a gap in r²SCAN is usually too narrow, so it needn't be nearer the real one than the gap without."], "caution": "Some of these results are doubtful; see the notes after them.", "values": {"magnetic_order": "ferromagnetic", "kind_of_order_is_decided_in_this_method": true, "net_moment_μB_per_formula_unit": 2.0, "magnetisation_T": 0.16, "site_moments_μB": {"Pt": 0.07, "Au": 0.5, "F1": 0.04, "F2": 0.06, "F3": 0.13, "F4": 0.08}, "with_spin_orbit": {"sizes_of_spin_moments_μB": {"Au": 0.48}, "net_spin_moment_μB_per_formula_unit": 1.89}, "without_it_on_the_same_k_points": {"sizes_of_spin_moments_μB": {"Au": 0.5}, "net_spin_moment_μB_per_formula_unit": 2.0}, "list_of_orders": [{"order": "parallel spins", "energy_meV_per_magnetic_atom": 0}, {"order": "spins opposed in none of the Au–Au pairs at 3.86 Å, all at 3.94 Å, all at 4.74 Å and none at 4.94 Å", "energy_meV_per_magnetic_atom": 1.9}, {"order": "spins opposed in none of the Au–Au pairs at 3.86 Å, none at 3.94 Å, none at 4.74 Å and all at 4.94 Å", "energy_meV_per_magnetic_atom": 3.1}, {"order": "spins opposed in half of the Au–Au pairs at 3.86 Å, half at 3.94 Å, none at 4.74 Å and all at 4.94 Å", "energy_meV_per_magnetic_atom": 3.2}, {"order": "spins opposed in all of the Au–Au pairs at 3.86 Å, none at 3.94 Å, all at 4.74 Å and none at 4.94 Å", "energy_meV_per_magnetic_atom": 5.7}]}, "structure": {"cell": {"a": 4.736, "b": 11.649, "c": 7.131, "beta": 130.16}, "sites": [["Pt", "2a", 0, 0, 0], ["Au", "4e", 0.2643, 0.187, 0.5204], ["F", "4e", 0.0868, 0.5992, 0.3199], ["F", "4e", 0.0838, 0.1292, 0.8664], ["F", "4e", 0.4235, 0.7271, 0.1622], ["F", "4e", 0.5168, 0.5165, 0.794]], "relaxed_in": "r²SCAN", "starting_structure": "a guess, made by putting other elements into another crystal's structure, and relaxing or resizing it with learned potentials"}, "ground_state": {"method": "r²SCAN", "program": "dft", "energy_above_hull_meV_per_atom": 56}, "notes_on_the_results": {"notes": ["By their coarse meshes of k-points, the list's energies can be several meV off.", "This is the lowest state found from 15 collinear starts. The list's distances and energies, per Au, are from rougher runs with fewer k-points, on the structure relaxed from parallel spins. With the full k-points, and relaxed only where that promised a gain, the best other state of short period (spins opposed in none of the pairs at 3.86 Å, none at 3.94 Å, none at 4.74 Å and all at 4.94 Å) lies 3.1 meV per Au higher. An order that turns over less often, as with two layers up and two down, or unevenly, as with one spin in four, lies closer to parallel spins, at +1.9 meV per Au with the full k-points, but isn't counted as the best other state. The list leaves out further states, from +3.7 up.", "Without a U, the gap in r²SCAN of a compound with moments on an open d shell can be several times too narrow."]}}